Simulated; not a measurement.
{"series": "The ideal strength of rock-salt crystals in shear on (0 0 1) along [1 0 0]", "what_changes": "the crystal", "about": "These values are gathered from the members' own records, and the series may have further members that aren't given here. A pair of members is compared in the methods that have both. The methods disagree on it if two put it in opposite orders, each by more than any stated margin, and it's otherwise too close to tell if one is within that margin. Signs are counted likewise. A percentage is null where the mean size is within the margin. Agreement between methods doesn't show that they're right.", "quantities": [{"quantity": "the peak stress, in GPa", "methods_and_checks": [{"for": ["rock-salt MgO"], "about": "The ideal strength is the first peak of the true stress against the engineering strain, along a path that keeps the cell's periodicity and the symmetry that the load leaves. It is an upper bound for a crystal with no defects, and real ones usually fail far below it. Each functional followed its own path in VASP 6.6.1 (a patched build), but any value of HSE06's is an estimate from a single point. On the cases calculated so far, the main method missed its check against published measurements, most of them taken from abstracts or at second hand: a crystal's lowest limit in shear differed from the stress at an indenter's first pop-in by 38% (1.9 GPa) at the median of 22 crystals, and was the higher in 12, and the order was right in 83% of the pairs whose measurements differ by over 30%."}, {"for": ["rock-salt TiN", "rock-salt ZrN", "rock-salt NbN"], "about": "The ideal strength is the first peak of the true stress against the engineering strain, along a path that keeps the cell's periodicity and the symmetry that the load leaves. It is an upper bound for a crystal with no defects, and real ones usually fail far below it. Each functional followed its own path in VASP 6.6.1 (a patched build). On the cases calculated so far, the main method missed its check against published measurements, most of them taken from abstracts or at second hand: a crystal's lowest limit in shear differed from the stress at an indenter's first pop-in by 38% (1.9 GPa) at the median of 22 crystals, and was the higher in 12, and the order was right in 83% of the pairs whose measurements differ by over 30%."}], "members": [{"member": "rock-salt MgO", "r2SCAN": 29.7, "PBEsol": 27.2, "RPBE": 23.2, "HSE06": 28.9}, {"member": "rock-salt TiN", "r2SCAN": 39.0, "PBEsol": 40.0, "RPBE": 34.0}, {"member": "rock-salt ZrN", "r2SCAN": 31.9, "PBEsol": 33.4, "RPBE": 28.5}, {"member": "rock-salt NbN", "note": "In r²SCAN this structure is unstable, or nearly so, even with no load: its lowest phonon is 10.63i THz at q = (1, 0, 0), and its stiffness's least eigenvalue 65 GPa. So the values are those of a crystal that may distort only as far as its cell and symmetry allow.", "r2SCAN": 6.96, "PBEsol": 8.02, "RPBE": 7.0}], "agreement": {"margin": 0.2, "all methods": {"on_each_member's_sign": {"agree": 4, "disagree": 0}, "on_each_pair's_order": {"agree": 6, "disagree": 0}}, "PBEsol against r2SCAN": {"on_each_member's_sign": {"agree": 4, "disagree": 0}, "on_each_pair's_order": {"agree": 6, "disagree": 0}, "mean_difference": 0.265, "mean_absolute_difference_as_percent_of_the_mean_size": 5.6, "mean_absolute_difference_in_changes_between_members_as_percent_of_their_mean_size": 12.3}, "RPBE against r2SCAN": {"on_each_member's_sign": {"agree": 4, "disagree": 0}, "on_each_pair's_order": {"agree": 6, "disagree": 0}, "mean_difference": -3.71, "mean_absolute_difference_as_percent_of_the_mean_size": 13.9, "mean_absolute_difference_in_changes_between_members_as_percent_of_their_mean_size": 21.6}}}, {"quantity": "the strain at the peak, in per cent", "methods_and_checks": [{"for": ["rock-salt MgO"], "about": "The ideal strength is the first peak of the true stress against the engineering strain, along a path that keeps the cell's periodicity and the symmetry that the load leaves. It is an upper bound for a crystal with no defects, and real ones usually fail far below it. Each functional followed its own path in VASP 6.6.1 (a patched build), but any value of HSE06's is an estimate from a single point. On the cases calculated so far, the main method missed its check against published measurements, most of them taken from abstracts or at second hand: a crystal's lowest limit in shear differed from the stress at an indenter's first pop-in by 38% (1.9 GPa) at the median of 22 crystals, and was the higher in 12, and the order was right in 83% of the pairs whose measurements differ by over 30%."}, {"for": ["rock-salt TiN", "rock-salt ZrN", "rock-salt NbN"], "about": "The ideal strength is the first peak of the true stress against the engineering strain, along a path that keeps the cell's periodicity and the symmetry that the load leaves. It is an upper bound for a crystal with no defects, and real ones usually fail far below it. Each functional followed its own path in VASP 6.6.1 (a patched build). On the cases calculated so far, the main method missed its check against published measurements, most of them taken from abstracts or at second hand: a crystal's lowest limit in shear differed from the stress at an indenter's first pop-in by 38% (1.9 GPa) at the median of 22 crystals, and was the higher in 12, and the order was right in 83% of the pairs whose measurements differ by over 30%."}], "members": [{"member": "rock-salt MgO", "r2SCAN": 24.5, "PBEsol": 24.5, "RPBE": 21.0}, {"member": "rock-salt TiN", "r2SCAN": 28.0, "PBEsol": 29.8, "RPBE": 28.0}, {"member": "rock-salt ZrN", "r2SCAN": 30.4, "PBEsol": 31.5, "RPBE": 28.0}, {"member": "rock-salt NbN", "note": "In r²SCAN this structure is unstable, or nearly so, even with no load: its lowest phonon is 10.63i THz at q = (1, 0, 0), and its stiffness's least eigenvalue 65 GPa. So the values are those of a crystal that may distort only as far as its cell and symmetry allow.", "r2SCAN": 11.0, "PBEsol": 11.4, "RPBE": 11.3}], "agreement": {"margin": 2.0, "all methods": {"on_each_member's_sign": {"agree": 4, "disagree": 0}, "on_each_pair's_order": {"agree": 5, "disagree": 0, "too_close_to_tell": 1}}, "PBEsol against r2SCAN": {"on_each_member's_sign": {"agree": 4, "disagree": 0}, "on_each_pair's_order": {"agree": 5, "disagree": 0, "too_close_to_tell": 1}, "mean_difference": 0.825, "mean_absolute_difference_as_percent_of_the_mean_size": 3.5, "mean_absolute_difference_in_changes_between_members_as_percent_of_their_mean_size": 9.9}, "RPBE against r2SCAN": {"on_each_member's_sign": {"agree": 4, "disagree": 0}, "on_each_pair's_order": {"agree": 5, "disagree": 0, "too_close_to_tell": 1}, "mean_difference": -1.4, "mean_absolute_difference_as_percent_of_the_mean_size": 6.6, "mean_absolute_difference_in_changes_between_members_as_percent_of_their_mean_size": 22.4}}}]}